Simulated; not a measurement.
{"title": "Ordered monolayers of R–OH (R = 1H,1H,2H,2H-perfluorodecyl) on bare rutile TiO₂(110)", "method": "Plane-wave PAW DFT in VASP 6.6.1, at 0 K with no vibrations. rev-vdW-DF2 relaxed the structures, and r²SCAN+rVV10, optB88-vdW and BEEF-vdW are single points on those. The three vdW-DFs use VASP's recommended PAW datasets at 500 eV, and r²SCAN+rVV10 harder ones at 600 eV. The single points have real-space projectors, a dipole correction and on a metal a finer mesh of k-points than the relaxations. Smearing is Gaussian, of 0.15 eV on a metal and otherwise 0.03, and energies are extrapolated to none. At each density, rigid molecules with extended chains were packed from random starts, the learned potential PET-MAD-S with D3 relaxed and varied the best of those, and DFT relaxed the lowest few. The free molecule is the lowest of up to four conformers, with its chain extended. A second search on the potential began from the lowest arrangements of the heads and their protons that it had found with ethyl tails.", "known_errors": "This kind of calculation missed our marks against measured monolayers, each of which was compared at its measured density, or else at the one with the lowest energy per molecule. For 33 layers the change of work function was off by 0.5 to 0.6 eV (69 to 87%, by the functional), mostly too negative, which is about as poor as guessing one value. Only 8 of those were measured from a clean face, and there rev-vdW-DF2 was off by 0.4 eV (56%). The tilts of 22 were off by 23° (109%), mostly too large. The thicknesses of 13 were off by 18%, and the densities of 18 by 19%, both mostly too small. The energies are unchecked. A second, harder search of 55 random layers found a packing over 0.1 eV lower for 3 of them, by up to 0.3 eV (16%). It moved their changes of work function, which depend strongly on the packing, by about 0.14 eV (12%) on average, and by up to 1.6 eV. Finer k-points moved 16 layers' energies by at most 0.02 eV (0.3% on average). The layer is a perfect crystal with at most three molecules in its cell, on a flat face. So small a cell can space the heads unevenly, which overstates a layer's crowding. A real layer has disordered chains, domains and pinholes, and may rebuild the face, as thiolates do on Cu, Ag and Au by binding adatoms. The search started from the stated form of the head, with acidic protons free to move, so another form may be lower. No barrier to forming the layer, or to its falling apart, was calculated. The energies leave out the entropy that a gas loses on binding, and any solvent, so they don't by themselves say which density forms. ", "face": {"name": "bare rutile TiO₂(110)", "made": "The slab was cut from the bulk crystal, with 3 trilayers, of which the lowest is held. Its back has split water, which stands in for the crystal below. It keeps the lattice constants of r²SCAN+rVV10, and was relaxed again in each layer's own cell.", "caveat": "Binding on this face swings with the number of layers. On the bare slab, split water is bound about 0.1 eV (8%) more strongly than the mean for six and seven layers, and NH₃ within 2% of it. The slab's highest filled level lies in its lower half, about 0.3 eV inside the upper half's gap."}, "molecule": {"formula": "C₁₀H₅F₁₇O", "smiles": "OCCC(F)(F)C(F)(F)C(F)(F)C(F)(F)C(F)(F)C(F)(F)C(F)(F)C(F)(F)F", "R": "1H,1H,2H,2H-perfluorodecyl"}, "equation": "R–OH → RO* + H*", "notation": "* marks what is on the face, and a negative energy is downhill from the clean face and the gas. The H* is on one of the face's anions. A tilt is from the face's normal, and the thickness runs from the clean face's highest atom to each molecule's highest, both other than H, and is averaged over the cell's molecules. The change of work function is that of the vacuum level over the face, against that under the slab. It leaves out band bending.", "layers": [{"molecules_per_nm²": 3.49, "area_per_molecule_Å²": 28.7, "molecules_in_the_cell": 2, "k_points": "2×3", "energy_of_the_equation_per_molecule_eV": {"rev-vdW-DF2": -1.85, "r²SCAN+rVV10": -2.12, "optB88-vdW": -2.42, "BEEF-vdW": -1.73}, "energy_per_area_in_rev-vdW-DF2_eV_per_nm²": -6.5, "change_of_work_function_eV": {"rev-vdW-DF2": -0.18, "r²SCAN+rVV10": -0.16, "optB88-vdW": -0.17, "BEEF-vdW": -0.1}, "tilt_of_each_tail_degrees": [23, 29], "thickness_Å": 12.9, "gauche_bonds_within_the_cell's_tails": 1, "each_molecule's_bonds_to_the_face_Å": ["O–Ti 2.29", "O–Ti 1.86"], "packings_relaxed_with_the_potential": 449, "DFT's_other_packings_above_it_eV_per_molecule": [0.03, 0.28], "notes_on_the_results": {"doubts": ["Protons moved as it relaxed. In each cell the molecules have given 1 to the face, where by the equation they give 2. The values are of the relaxed structure."]}}, {"molecules_per_nm²": 2.61, "area_per_molecule_Å²": 38.3, "molecules_in_the_cell": 1, "k_points": "3×3", "energy_of_the_equation_per_molecule_eV": {"rev-vdW-DF2": -1.78, "r²SCAN+rVV10": -2.07, "optB88-vdW": -2.33, "BEEF-vdW": -1.66}, "energy_per_area_in_rev-vdW-DF2_eV_per_nm²": -4.7, "change_of_work_function_eV": {"rev-vdW-DF2": -0.5, "r²SCAN+rVV10": -0.47, "optB88-vdW": -0.49, "BEEF-vdW": -0.41}, "tilt_of_each_tail_degrees": [50], "thickness_Å": 10.2, "gauche_bonds_within_the_cell's_tails": 0, "each_molecule's_bonds_to_the_face_Å": ["O–Ti 1.82"], "packings_relaxed_with_the_potential": 234, "DFT's_other_packings_above_it_eV_per_molecule": [0.01, 0.08]}, {"molecules_per_nm²": 2.09, "area_per_molecule_Å²": 47.8, "molecules_in_the_cell": 2, "k_points": "1×3", "energy_of_the_equation_per_molecule_eV": {"rev-vdW-DF2": -1.92, "r²SCAN+rVV10": -2.24, "optB88-vdW": -2.46, "BEEF-vdW": -1.73}, "energy_per_area_in_rev-vdW-DF2_eV_per_nm²": -4.0, "change_of_work_function_eV": {"rev-vdW-DF2": -0.74, "r²SCAN+rVV10": -0.72, "optB88-vdW": -0.73, "BEEF-vdW": -0.67}, "tilt_of_each_tail_degrees": [59, 61], "thickness_Å": 8.8, "gauche_bonds_within_the_cell's_tails": 0, "each_molecule's_bonds_to_the_face_Å": ["O–Ti 1.81", "O–Ti 1.79"], "packings_relaxed_with_the_potential": 467, "DFT's_other_packings_above_it_eV_per_molecule": [0.03, 0.06]}], "between_the_densities": {"molecules_per_nm²_with_the_lowest_energy_per_molecule": {"rev-vdW-DF2": 2.09, "r²SCAN+rVV10": 2.09, "optB88-vdW": 2.09, "BEEF-vdW": 3.49}, "one_density_is_within_0.05_eV_of_the_lowest_in_every_method": true, "energy_of_each_added_molecule_eV": {"from 2.09 to 2.61 per nm²": {"rev-vdW-DF2": -1.2, "r²SCAN+rVV10": -1.4, "optB88-vdW": -1.8, "BEEF-vdW": -1.4}, "from 2.61 to 3.49 per nm²": {"rev-vdW-DF2": -2.1, "r²SCAN+rVV10": -2.3, "optB88-vdW": -2.7, "BEEF-vdW": -2.0}}, "note": "An added molecule's energy is a small difference between two layers, which magnifies their errors several times."}, "structure_of_one_layer": {"molecules_per_nm²": 3.49, "cell_Å": [[7.142, 5.23, 0.0], [-3.83, 5.23, 0.0], [0.0, 0.0, 42.0]], "atoms_Å": ["O 3.42 10.30 1.39 held", "H -3.14 5.73 1.00 held", "O -1.92 2.62 2.00 held", "H 4.75 8.48 1.43 held", "Ti 0.00 0.00 3.27 held", "Ti -0.72 3.49 3.27 held", "O 0.44 1.90 3.27 held", "O -1.89 5.08 3.27 held", "O -1.92 2.62 4.54 held", "O -3.83 5.19 5.31", "Ti -1.88 2.59 6.68", "Ti -2.63 6.07 6.40", "O -1.46 4.50 6.58", "O 0.06 2.45 6.52", "O -3.79 5.26 7.88", "O -1.83 2.56 8.56", "Ti -3.79 5.18 9.74", "Ti -0.61 3.50 9.92", "O 0.49 1.84 10.04", "O -1.85 5.09 9.94", "O -1.97 2.67 11.19", "O -1.35 6.81 1.39 held", "H -0.76 7.48 1.00 held", "O 0.47 4.36 2.00 held", "H -0.01 5.00 1.43 held", "Ti 2.38 1.74 3.27 held", "Ti 1.66 5.23 3.27 held", "O 2.82 3.64 3.27 held", "O 0.49 6.82 3.27 held", "O 0.47 4.36 4.54 held", "O -1.41 6.96 5.29", "Ti 0.48 4.34 6.61", "Ti -0.18 7.87 6.53", "O 0.92 6.24 6.58", "O 2.42 4.19 6.54", "O -1.46 6.98 7.83", "O 0.50 4.30 8.56", "Ti -1.43 6.96 9.60", "Ti 1.69 5.18 10.03", "O 2.85 3.56 10.00", "O 0.47 6.77 9.92", "O 0.48 4.33 11.13", "O 1.03 8.56 1.39 held", "H 1.62 9.22 1.00 held", "O 2.85 6.10 2.00 held", "H 2.37 6.74 1.43 held", "Ti 4.76 3.49 3.27 held", "Ti 4.04 6.97 3.27 held", "O 5.20 5.38 3.27 held", "O 2.87 8.56 3.27 held", "O 2.85 6.10 4.54 held", "O 0.98 8.71 5.32", "Ti 2.87 6.08 6.60", "Ti 2.12 9.54 6.65", "O 3.31 7.98 6.60", "O 4.81 5.93 6.56", "O 0.93 8.70 7.88", "O 2.88 6.04 8.55", "Ti 0.99 8.64 10.05", "Ti 4.01 6.85 9.87", "O 5.27 5.35 9.97", "O 2.93 8.55 9.82", "O 2.88 6.10 11.10", "O 7.24 4.86 12.00", "C 7.86 5.75 12.97", "C 6.90 6.70 13.68", "C 6.00 6.12 14.74", "F 5.13 5.18 14.19", "F 5.21 7.13 15.25", "C 6.75 5.41 15.92", "F 7.80 6.21 16.29", "F 7.26 4.23 15.41", "C 5.92 5.05 17.20", "F 5.33 6.17 17.70", "F 4.94 4.17 16.83", "C 6.80 4.44 18.36", "F 7.59 3.43 17.87", "F 7.61 5.44 18.81", "C 6.00 3.86 19.58", "F 5.28 4.87 20.13", "F 5.14 2.90 19.13", "C 6.92 3.20 20.68", "F 7.36 2.01 20.21", "F 7.99 4.00 20.93", "C 6.18 2.96 22.04", "F 5.00 2.31 21.80", "F 5.92 4.16 22.63", "C 6.98 2.10 23.08", "F 6.27 2.05 24.23", "F 7.16 0.83 22.63", "F 8.19 2.65 23.33", "H 8.46 5.14 13.67", "H 8.57 6.36 12.39", "H 6.24 7.17 12.93", "H 7.49 7.50 14.15", "O 1.12 8.57 11.90", "C 0.36 7.83 12.84", "C 1.30 7.13 13.83", "C 0.52 6.24 14.77", "F -0.01 5.15 14.09", "F -0.55 6.93 15.31", "C 1.37 5.68 15.96", "F 2.09 6.72 16.49", "F 2.25 4.76 15.45", "C 0.56 5.02 17.12", "F -0.17 5.99 17.75", "F -0.31 4.10 16.59", "C 1.45 4.27 18.19", "F 1.88 3.11 17.62", "F 2.54 5.04 18.48", "C 0.71 3.96 19.53", "F 0.39 5.14 20.13", "F -0.44 3.28 19.24", "C 1.55 3.13 20.57", "F 2.10 2.04 19.97", "F 2.56 3.94 21.02", "C 0.72 2.64 21.81", "F -0.16 1.69 21.39", "F 0.03 3.68 22.35", "C 1.58 2.00 22.95", "F 0.74 1.50 23.89", "F 2.35 1.00 22.48", "F 2.37 2.93 23.54", "H -0.33 8.51 13.37", "H -0.23 7.06 12.31", "H 1.85 7.88 14.42", "H 2.03 6.51 13.28", "H -2.51 3.34 11.67", "H -0.75 -0.79 12.32"]}, "run_times": ["rev-vdW-DF2 relaxation of a molecule in VASP, with the learned potential PET-MAD-S choosing the steps, 2 runs (33 atoms): 599 to 876 s each on 32 vCPUs (AMD EPYC).", "single points of a molecule in VASP, in rev-vdW-DF2, optB88-vdW, BEEF-vdW (33 atoms): 692 s on 32 vCPUs (AMD EPYC).", "single points of a molecule in VASP, in r²SCAN+rVV10 (33 atoms): 335 s on 32 vCPUs (AMD EPYC).", "search over packings with the learned potential PET-MAD-S and D3, 12 runs (81 to 171 atoms): 642 to 2,848 s each on 32 vCPUs (AMD EPYC, Intel Xeon).", "rev-vdW-DF2 relaxation in VASP, with the learned potential PET-MAD-S choosing the steps, 14 runs (63 to 171 atoms): 620 to 4,575 s each on 32 vCPUs (AMD EPYC, Intel Xeon).", "single points in VASP, in rev-vdW-DF2, optB88-vdW, BEEF-vdW, 5 runs (63 to 171 atoms): 427 to 2,478 s each on 32 vCPUs (AMD EPYC, Intel Xeon).", "single points in VASP, in r²SCAN+rVV10, 6 runs (42 to 171 atoms): 819 to 4,068 s each on 32 vCPUs (AMD EPYC).", "single points in VASP, in rev-vdW-DF2, with spin, 3 runs (75 to 171 atoms): 611 to 3,158 s each on 32 vCPUs (AMD EPYC, Intel Xeon).", "search over packings with the learned potential PET-MAD-S and D3, 6 runs (51 to 75 atoms): 182 to 406 s each on 16 vCPUs (AMD EPYC, Intel Xeon).", "rev-vdW-DF2 relaxation in VASP, with the learned potential PET-MAD-S choosing the steps, 2 runs (42 atoms): 959 to 993 s each on 16 vCPUs (AMD EPYC).", "single points in VASP, in rev-vdW-DF2, optB88-vdW, BEEF-vdW (42 atoms): 623 s on 16 vCPUs (AMD EPYC)."]}